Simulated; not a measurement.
{"subject": "Diffusion of F along the coherent interface of W(001) with TiN(001)", "series": ["Solutes and the host's own atoms diffusing along the coherent interface of W(001) with TiN(001), in which the moving element changes", "Diffusion of F along interfaces of W (bcc), in which the liner or cap changes"], "method": "Plane-wave PAW r²SCAN, at a cutoff of 570 eV, with no spin–orbit coupling, zero-point energy, tunnelling or entropy. The periodic cell has 136 sites and one defect, 9.0 Å from its images. Its size is fixed, as are the atoms at its second interface, 15.0 Å away through the W and 8.7 Å on the other side. The perfect crystal's cell has 128 sites, and meshes that are about as dense. A learned potential proposed the defect's forms and the hops between them, some of several atoms at once, from 4.5 Å into the W, where heights are negative, to 1.0 Å beyond the interface. The guest wasn't tried on the sites of the TiN or inside that, where it may lie lower. An optimiser of ours then relaxed on r²SCAN's forces the forms that might be lowest, and the forms and saddles of the lowest routes, aiming at 0.03 eV/Å, on 5 k-points and with a Gaussian smearing of 0.25 eV. Those runs had no spin. Hops in which atoms pass from site to site in a ring round the cell were left out. Each relaxed hop was traced from end to end, in steps that move no atom by more than about 1 Å, so a short one may have no points but its ends and its top. No frequencies were calculated. Each energy is a single point on 32 k-points, with a search for lower electronic states, extrapolated from a smearing of 0.15 eV. There the program solves a few k-points and interpolates to the rest, and the search's trials take a coarser mesh. The other methods are such single points on r²SCAN's deciding structures, on 32 k-points, scaled to their own volume of W: PBEsol (510 eV, lengths × 0.9952) and RPBE (510 eV, lengths × 1.0091). Lengths, charges and moments are r²SCAN's. A route is a chain of hops that carries F on without end, at least partly along the named direction, and its migration barrier is its highest point over that defect's lowest form. A guest and its vacancy or extra atom travel together, within about half the cell's width, so routes on which they part are left out. Each activation energy counts from the lowest state in its own cell, so where the interface binds the mover it can have a higher one than the crystal and still carry more. An activation energy adds the cost of forming that defect from the lowest state of F in the same cell, with the host's atoms taken from or given to the perfect crystal.", "known_errors": "In random cases without a gap, a second search, twice as hard and on another potential, changed the easiest direction's value by 0.03 eV on average (2% of the mean value), and by over 0.1 eV in 4 of 32, and the other direction's by 0.02 eV on average (1% of the mean value), and by over 0.1 eV in 3 of 32. In tests, mostly of metals' grain boundaries, a new search in a cell of about twice the area changed the easiest direction's value by 0.15 eV on average (8% of the mean value), and by over 0.1 eV in 7 of 12, and the other direction's by 0.13 eV on average (6% of the mean value), and by over 0.1 eV in 3 of 11. One ordered boundary or interface at 0 K isn't a real one, which is more disordered and has many routes.", "lab_check": "This sort missed its lab check, of activation energies along wires' interfaces. Differences between liners or caps were off by 0.39 eV, or 128% of their measured size. Real liners and caps are often amorphous, and ours are crystals.", "clean_interface": {"method": "r²SCAN", "surface_cells_of_wire_and_partner": [1, 1], "angle_between_their_shortest_lattice_vectors_deg": 0.0, "wire_strain_percent": 0, "partner_principal_strains_percent": [5.9, 5.9], "wire_thickness_A": 15.0, "partner_thickness_A": 8.7, "wire_atoms_in_a_full_layer": 8, "wire_atoms_added_at_the_interface": 0, "wires_outer_layers": [{"atoms": 8, "spacing_from_the_partners_first_layer_A": 1.96}], "pairs_across_the_interface": {"W-N": {"shortest_A": 2.02, "within_2.8_A": {"pairs_per_nm2": 10.0, "mean_A": 2.02}}, "W-Ti": {"shortest_A": 2.93, "within_3.86_A": {"pairs_per_nm2": 49.8, "mean_A": 3.03}}}, "work_of_separation_J_m2": 5.52, "work_of_parting_one_layer_within_the_wire_J_m2": 8.36, "found_by": "learned potentials' searches over translations and the number of the wire's atoms, with the lowest forms relaxed in r²SCAN. The orientation and termination were chosen, and the interface was kept sharp."}, "doubts": ["Some of these results are doubtful; see the notes after them."], "in_the_perfect_crystal": [{"defect": "F on a site", "searched": {"PET-MAD": {"starts": 5, "forms": 2}, "r²SCAN": {"forms": 1}}, "forms": [{"form": "A", "F": {"neighbours_A": {"W": [2.19, 2.33, 2.34, 2.34, 2.35]}, "next_atom_beyond_those_A": 3.35, "Voronoi_volume_A3": 14.9, "from_the_nearest_W_site_A": 1.06, "Bader_charge_e": -0.79}, "over_the_lowest_form_eV": {"r²SCAN": 0.0}}], "lowest_form_over_the_lowest_state_of_F_here_eV": {"r²SCAN": 0.0, "PBEsol": 0.0, "RPBE": 0.0}}, {"defect": "F in place of W, with one W vacancy", "not_calculated": "The learned potential put this defect's forms, and any routes that it found, over 1 eV above another's."}, {"defect": "F as an interstitial", "searched": {"PET-MAD": {"starts": 22, "forms": 2, "paths": 70}, "r²SCAN": {"forms": 1, "paths": 5, "further_tops_looked_at": 5}}, "forms": [{"form": "A", "F": {"neighbours_A": {"W": [2.01, 2.01, 2.02, 2.02]}, "next_atom_beyond_those_A": 2.9, "Voronoi_volume_A3": 10.8, "Bader_charge_e": -0.84}, "over_the_lowest_form_eV": {"r²SCAN": 0.0}}], "lowest_form_over_the_lowest_state_of_F_here_eV": {"r²SCAN": 0.59, "PBEsol": 0.68, "RPBE": 0.81}, "main_hops": [{"hop": 1, "between_forms": ["A", "A"], "atoms_that_move_A": [["F", 1.12]], "F_at_the_top": {"neighbours_A": {"W": [1.97, 1.97, 2.04, 2.37, 2.37]}, "next_atom_beyond_those_A": 2.8, "Voronoi_volume_A3": 10.9, "Bader_charge_e": -0.85}, "top_over_its_two_ends_eV": {"r²SCAN": [0.37, 0.37]}, "top_over_the_lowest_form_eV": {"r²SCAN": 0.37}}], "lowest_route_in_any_direction": {"hops_in_a_repeat": 4, "repeat_A": 3.17, "highest_hop": 1, "migration_barrier_eV": {"r²SCAN": 0.37, "PBEsol": 0.36, "RPBE": 0.33}}}], "at_the_interface": [{"defect": "F on a site", "searched": {"PET-MAD": {"starts": 11, "forms": 3}, "r²SCAN": {"forms": 1}}, "forms": [{"form": "A", "F": {"height_A": -0.99, "neighbours_A": {"W": [2.12, 2.25, 2.25], "N": [2.43, 2.81], "Ti": [2.52, 2.52]}, "next_atom_beyond_those_A": 3.34, "Voronoi_volume_A3": 14.2, "from_the_nearest_W_site_A": 1.18, "Bader_charge_e": -0.79}, "over_the_lowest_form_eV": {"r²SCAN": 0.0}}], "lowest_form_over_the_lowest_state_of_F_here_eV": {"r²SCAN": 0.93, "PBEsol": 1.02, "RPBE": 0.73}}, {"defect": "F in place of W, with one W vacancy", "not_calculated": "The learned potential put this defect's forms, and any routes that it found, over 1 eV above another's."}, {"defect": "F as an interstitial", "searched": {"PET-MAD": {"starts": 76, "forms": 10, "paths": 37}, "r²SCAN": {"forms": 4, "paths": 7, "further_tops_looked_at": 9}}, "forms": [{"form": "A", "F": {"height_A": 0.16, "neighbours_A": {"Ti": [2.02, 2.02], "W": [2.1, 2.1], "N": [2.2, 2.2]}, "next_atom_beyond_those_A": 3.11, "Voronoi_volume_A3": 10.2, "Bader_charge_e": -0.81}, "over_the_lowest_form_eV": {"r²SCAN": 0.0}}, {"form": "B", "F": {"height_A": 0.14, "neighbours_A": {"Ti": [2.02, 2.03], "W": [2.1, 2.1], "N": [2.21, 2.21]}, "next_atom_beyond_those_A": 3.1, "Voronoi_volume_A3": 10.2, "Bader_charge_e": -0.81}, "over_the_lowest_form_eV": {"r²SCAN": 0.04}}, {"form": "C", "F": {"height_A": -0.53, "neighbours_A": {"Ti": [1.98], "W": [2.07, 2.07, 2.19], "N": [2.45, 2.45]}, "next_atom_beyond_those_A": 2.87, "Voronoi_volume_A3": 10.7, "Bader_charge_e": -0.83}, "over_the_lowest_form_eV": {"r²SCAN": 0.52}}], "lowest_form_over_the_lowest_state_of_F_here_eV": {"r²SCAN": 0.0, "PBEsol": 0.0, "RPBE": 0.0}, "main_hops": [{"hop": 1, "between_forms": ["A", "C"], "atoms_that_move_A": [["F", 1.05]], "F_at_the_top": {"height_A": -0.38, "neighbours_A": {"Ti": [1.96], "W": [2.04, 2.04]}, "next_atom_beyond_those_A": 2.37, "Voronoi_volume_A3": 10.7, "Bader_charge_e": -0.83}, "top_over_its_two_ends_eV": {"r²SCAN": [0.54, 0.02]}, "top_over_the_lowest_form_eV": {"r²SCAN": 0.54}}, {"hop": 2, "between_forms": ["C", "A"], "atoms_that_move_A": [["F", 1.9]], "F_at_the_top": {"height_A": -0.57, "neighbours_A": {"Ti": [1.96], "W": [2.05, 2.13, 2.42, 2.43], "N": [2.44]}, "next_atom_beyond_those_A": 2.78, "Voronoi_volume_A3": 10.9, "Bader_charge_e": -0.84}, "top_over_its_two_ends_eV": {"r²SCAN": [0.21, 0.73]}, "top_over_the_lowest_form_eV": {"r²SCAN": 0.73}}], "lowest_route_along_[010]": {"hops_in_a_repeat": 4, "repeat_A": {"[010]": 3.17, "[-100]": 3.17}, "highest_hop": 2, "migration_barrier_eV": {"r²SCAN": 0.73, "PBEsol": 0.65, "RPBE": 0.69}}, "lowest_route_along_[-100]": {"hops_in_a_repeat": 4, "repeat_A": {"[010]": 3.17, "[-100]": 3.17}, "highest_hop": 2, "migration_barrier_eV": {"r²SCAN": 0.73, "PBEsol": 0.65, "RPBE": 0.69}}}], "result": {"in the perfect crystal": {"carried_in_r²SCAN_by": "F as an interstitial", "activation_energy_eV": {"r²SCAN": 0.96, "PBEsol": 1.04, "RPBE": 1.14}}, "along [010]": {"carried_in_r²SCAN_by": "F as an interstitial", "activation_energy_eV": {"r²SCAN": 0.73, "PBEsol": 0.65, "RPBE": 0.69}}, "along [-100]": {"carried_in_r²SCAN_by": "F as an interstitial", "activation_energy_eV": {"r²SCAN": 0.73, "PBEsol": 0.65, "RPBE": 0.69}}, "segregation_energy_eV_negative_if_bound": {"r²SCAN": -2.11, "PBEsol": -1.94, "RPBE": -1.83}, "easiest_top_over_the_lowest_state_in_the_perfect_crystal_eV": {"r²SCAN": -1.38, "PBEsol": -1.29, "RPBE": -1.14}, "easiest_direction_less_the_perfect_crystal_eV": {"r²SCAN": -0.23, "PBEsol": -0.4, "RPBE": -0.45}, "agreement": "The methods agree on the sign. In r²SCAN, PBEsol and RPBE the activation energy is lower along the interface. They span 0.22 eV, or 49% of the largest.", "with_the_segregation_energy_counted": {"about": "That difference plus the segregation energy is the change in the activation energy of the flux of F, while it's dilute and in equilibrium with the perfect crystal. A strongly bound one soon fills its sites, and then gains less.", "easiest_direction_less_the_perfect_crystal_eV": {"r²SCAN": -2.34, "PBEsol": -2.33, "RPBE": -2.28}, "agreement": "The methods agree on the sign. In r²SCAN, PBEsol and RPBE that flux has a lower activation energy along the interface. They span 0.06 eV, or 3% of the largest."}, "log10_rates": {"about": "The common logarithm of (kT/h) exp(−E/kT), per second, with that activation energy as E. The prefactor is assumed, and entropies and correlation are left out, so it may be off by a few powers of ten.", "at_100_C": {"easiest direction": {"r²SCAN": 3.0, "PBEsol": 4.1, "RPBE": 3.6, "spread": 1.1}, "perfect crystal": {"r²SCAN": -0.1, "PBEsol": -1.2, "RPBE": -2.5, "spread": 2.4}}, "at_400_C": {"easiest direction": {"r²SCAN": 7.7, "PBEsol": 8.3, "RPBE": 8.0, "spread": 0.6}, "perfect crystal": {"r²SCAN": 6.0, "PBEsol": 5.4, "RPBE": 4.6, "spread": 1.4}}}}, "structures": {"of": "F as an interstitial, at the interface, relaxed in r²SCAN", "cell_A": [[6.3378, 6.3378, 0.0], [-6.3378, 6.3378, 0.0], [0.0, 0.0, 23.6875]], "interface_at_z_A": 11.84, "symbols": "W W W W Ti N Ti N Ti N Ti N W W W W Ti N Ti N Ti N Ti N W W W W W W W W W W W W W W W W W W W W W W W W W W W W W W W W Ti N Ti N Ti N Ti N Ti N Ti N Ti N Ti N Ti N Ti N Ti N Ti N W W W W W W W W W W W W W W W W W W W W W W W W W W W W W W W W Ti N Ti N Ti N Ti N Ti N Ti N Ti N Ti N Ti N Ti N Ti N Ti N F", "lowest_form_A": [[-4.54, 7.7, 21.98], [1.37, 4.97, 21.98], [-1.37, 4.54, 21.98], [-1.8, 8.14, 21.98], [1.67, 4.66, 19.01], [0.1, 3.07, 18.94], [1.5, 1.67, 19.01], [3.07, 3.27, 18.94], [-1.5, 7.83, 19.01], [-3.07, 6.24, 18.94], [-1.67, 4.84, 19.01], [-0.1, 6.44, 18.94], [-1.37, 10.87, 21.98], [4.54, 8.14, 21.98], [1.8, 7.7, 21.98], [1.37, 11.31, 21.98], [4.84, 7.83, 19.01], [3.27, 6.24, 18.94], [4.66, 4.84, 19.01], [6.24, 6.44, 18.94], [1.67, 11.0, 19.01], [0.1, 9.41, 18.94], [1.5, 8.01, 19.01], [3.07, 9.6, 18.94], [3.13, 3.2, 23.51], [0.03, 3.13, 23.51], [-0.04, 6.37, 23.51], [-3.14, 6.3, 23.51], [-4.75, 7.91, 1.41], [1.58, 4.76, 1.41], [-1.58, 4.75, 1.41], [-1.59, 7.93, 1.41], [3.17, 3.17, 2.99], [-0.0, 3.17, 2.99], [-0.0, 6.34, 2.99], [-3.17, 6.34, 2.99], [-1.58, 4.75, 4.57], [-1.59, 7.92, 4.57], [-4.76, 7.92, 4.57], [1.58, 4.76, 4.57], [-0.0, 6.34, 6.16], [-3.17, 6.34, 6.15], [3.16, 3.17, 6.15], [-0.0, 3.17, 6.15], [-1.59, 4.76, 7.72], [-1.59, 7.93, 7.72], [1.58, 1.59, 7.72], [1.58, 4.75, 7.72], [0.01, 6.36, 9.34], [-3.18, 6.36, 9.33], [3.16, 3.17, 9.34], [-0.02, 3.17, 9.32], [-1.59, 4.94, 10.86], [-1.59, 7.94, 10.84], [1.56, 1.59, 10.84], [1.56, 4.74, 10.84], [0.26, 3.16, 12.83], [1.59, 4.74, 12.89], [3.19, 3.17, 12.75], [1.59, 1.59, 12.89], [-3.19, 6.42, 12.77], [-1.58, 7.98, 12.88], [0.02, 6.43, 12.77], [-1.58, 5.18, 12.91], [1.63, 4.77, 14.88], [0.02, 3.15, 14.83], [1.63, 1.56, 14.88], [3.17, 3.17, 14.88], [-1.58, 7.97, 14.86], [-3.18, 6.37, 14.88], [-1.6, 4.93, 14.84], [0.0, 6.38, 14.88], [-0.07, 3.2, 16.93], [1.55, 4.78, 16.98], [-3.12, 9.46, 16.98], [-4.73, 7.89, 16.98], [-3.21, 6.38, 16.98], [-1.62, 7.96, 16.98], [0.03, 6.28, 16.97], [-1.56, 4.74, 16.96], [6.3, 6.37, 23.51], [3.2, 6.3, 23.51], [3.13, 9.54, 23.51], [0.03, 9.47, 23.51], [-1.58, 11.08, 1.41], [4.74, 7.93, 1.41], [1.59, 7.91, 1.41], [1.58, 11.1, 1.41], [6.34, 6.34, 2.99], [3.17, 6.34, 2.99], [3.17, 9.51, 2.99], [-0.0, 9.51, 2.99], [1.59, 7.92, 4.57], [1.58, 11.09, 4.57], [-1.58, 11.09, 4.57], [4.75, 7.92, 4.57], [3.17, 9.51, 6.15], [0.0, 9.51, 6.16], [6.34, 6.33, 6.15], [3.17, 6.33, 6.15], [1.59, 7.92, 7.72], [1.59, 11.09, 7.72], [4.75, 4.75, 7.72], [4.75, 7.92, 7.72], [3.18, 9.51, 9.32], [0.01, 9.51, 9.34], [6.34, 6.32, 9.34], [3.16, 6.32, 9.33], [1.6, 7.93, 10.84], [1.61, 11.08, 10.84], [4.75, 4.73, 10.84], [4.75, 7.74, 10.86], [3.15, 6.24, 12.77], [4.75, 7.5, 12.9], [6.36, 6.25, 12.76], [4.75, 4.7, 12.88], [-0.02, 9.5, 12.76], [1.57, 11.09, 12.89], [2.9, 9.51, 12.83], [1.58, 7.93, 12.89], [4.77, 7.75, 14.84], [3.16, 6.29, 14.88], [4.75, 4.7, 14.86], [6.34, 6.31, 14.88], [1.54, 11.11, 14.88], [-0.0, 9.5, 14.88], [1.54, 7.9, 14.88], [3.14, 9.52, 14.83], [3.14, 6.4, 16.97], [4.73, 7.94, 16.96], [0.04, 12.64, 16.98], [-1.56, 11.06, 16.98], [-0.05, 9.55, 16.98], [1.56, 11.12, 16.98], [3.24, 9.48, 16.93], [1.62, 7.89, 16.98], [-1.58, 3.17, 12.0]], "top_of_the_easiest_route_A": [[-4.54, 7.7, 21.98], [1.37, 4.97, 21.98], [-1.37, 4.54, 21.98], [-1.8, 8.14, 21.98], [1.67, 4.66, 19.01], [0.1, 3.07, 18.94], [1.5, 1.67, 19.01], [3.07, 3.27, 18.94], [-1.5, 7.83, 19.01], [-3.07, 6.24, 18.94], [-1.67, 4.84, 19.01], [-0.1, 6.44, 18.94], [-1.37, 10.87, 21.98], [4.54, 8.14, 21.98], [1.8, 7.7, 21.98], [1.37, 11.31, 21.98], [4.84, 7.83, 19.01], [3.27, 6.24, 18.94], [4.66, 4.84, 19.01], [6.24, 6.44, 18.94], [1.67, 11.0, 19.01], [0.1, 9.41, 18.94], [1.5, 8.01, 19.01], [3.07, 9.6, 18.94], [3.13, 3.2, 23.5], [0.03, 3.14, 23.51], [-0.04, 6.37, 23.5], [-3.14, 6.31, 23.51], [-4.75, 7.92, 1.4], [1.57, 4.76, 1.4], [-1.58, 4.75, 1.4], [-1.6, 7.93, 1.4], [3.16, 3.18, 2.98], [-0.01, 3.18, 2.98], [-0.01, 6.34, 2.98], [-3.18, 6.34, 2.98], [-1.6, 4.76, 4.56], [-1.6, 7.93, 4.56], [-4.76, 7.93, 4.56], [1.57, 4.77, 4.56], [-0.01, 6.35, 6.15], [-3.18, 6.34, 6.14], [3.16, 3.18, 6.14], [-0.01, 3.18, 6.12], [-1.6, 4.77, 7.72], [-1.59, 7.94, 7.71], [1.56, 1.6, 7.69], [1.57, 4.76, 7.7], [-0.02, 6.35, 9.34], [-3.23, 6.4, 9.28], [3.16, 3.19, 9.33], [-0.01, 3.18, 9.21], [-1.81, 4.97, 10.87], [-1.6, 7.93, 10.86], [1.6, 1.56, 10.82], [1.65, 4.78, 10.83], [0.22, 2.95, 13.04], [1.56, 4.74, 12.87], [3.16, 3.17, 12.76], [1.64, 1.53, 12.89], [-3.21, 6.38, 12.8], [-1.58, 7.94, 12.88], [0.0, 6.38, 12.79], [-1.69, 4.86, 12.88], [1.65, 4.81, 14.87], [0.05, 3.11, 14.92], [1.68, 1.5, 14.92], [3.18, 3.17, 14.88], [-1.55, 7.96, 14.86], [-3.16, 6.33, 14.89], [-1.68, 4.84, 14.85], [-0.0, 6.35, 14.87], [-0.06, 3.21, 16.95], [1.56, 4.79, 16.98], [-3.11, 9.47, 16.97], [-4.71, 7.88, 16.99], [-3.2, 6.37, 16.98], [-1.61, 7.95, 16.97], [0.02, 6.27, 16.96], [-1.57, 4.73, 16.97], [6.3, 6.38, 23.5], [3.2, 6.3, 23.51], [3.13, 9.54, 23.5], [0.03, 9.47, 23.51], [-1.58, 11.09, 1.4], [4.74, 7.93, 1.4], [1.58, 7.92, 1.4], [1.57, 11.1, 1.4], [6.33, 6.34, 2.98], [3.16, 6.34, 2.98], [3.16, 9.51, 2.98], [-0.01, 9.51, 2.98], [1.58, 7.93, 4.56], [1.57, 11.1, 4.56], [-1.59, 11.1, 4.56], [4.74, 7.93, 4.56], [3.15, 9.52, 6.15], [-0.01, 9.52, 6.14], [6.32, 6.35, 6.14], [3.16, 6.35, 6.15], [1.57, 7.93, 7.71], [1.56, 11.1, 7.71], [4.74, 4.76, 7.71], [4.74, 7.94, 7.7], [3.15, 9.52, 9.34], [-0.02, 9.52, 9.35], [6.32, 6.35, 9.33], [3.15, 6.35, 9.34], [1.56, 7.94, 10.85], [1.58, 11.1, 10.86], [4.74, 4.76, 10.85], [4.72, 7.85, 10.83], [3.18, 6.33, 12.75], [4.77, 7.94, 12.86], [6.34, 6.34, 12.77], [4.75, 4.75, 12.88], [-0.0, 9.51, 12.74], [1.57, 11.08, 12.88], [3.12, 9.5, 12.79], [1.58, 7.93, 12.88], [4.69, 7.86, 14.87], [3.17, 6.33, 14.86], [4.76, 4.74, 14.85], [6.33, 6.32, 14.88], [1.54, 11.05, 14.86], [0.0, 9.5, 14.87], [1.58, 7.94, 14.85], [3.16, 9.51, 14.87], [3.13, 6.39, 16.97], [4.72, 7.94, 16.98], [0.03, 12.62, 16.97], [-1.56, 11.06, 16.97], [-0.05, 9.55, 16.98], [1.55, 11.12, 16.98], [3.24, 9.48, 16.96], [1.61, 7.89, 16.97], [-0.39, 3.56, 11.27]]}, "notes_on_the_results": {"doubts": ["For F as an interstitial, at the interface: the host can rebuild around it into a structure that is 0.19 eV lower in r²SCAN, at the relaxations' settings. That was set aside, so its forms here are only metastable, and a route through rebuilt ones might have a lower top."]}, "run_times": ["search for forms and paths on the learned potential PET-MAD, 27 runs (127 to 137 atoms): 2 to 936 s each on 8 vCPUs (AMD EPYC, Intel Xeon).", "search for forms and paths on the learned potential PET-MAD, 2 runs (135 to 137 atoms): 1,130 to 1,586 s each on 16 vCPUs (AMD EPYC, Intel Xeon).", "r²SCAN relaxations of forms, paths and saddles in the DFT code, 25 runs (129 to 137 atoms): 147 to 3,916 s each on 8 vCPUs (AMD EPYC, Intel Xeon).", "r²SCAN single point, with a search for lower electronic states, in the DFT code, 8 runs (129 to 137 atoms): 44 to 71 s each on one H100.", "PBEsol stresses of the perfect crystal, for its lattice, in the DFT code (1 atoms): 4 s on 16 vCPUs (AMD EPYC).", "PBEsol single point, with a search for lower electronic states, in the DFT code, 6 runs (129 to 137 atoms): 17 to 51 s each on one H100.", "RPBE stresses of the perfect crystal, for its lattice, in the DFT code (1 atoms): 5 s on 16 vCPUs (AMD EPYC).", "RPBE single point, with a search for lower electronic states, in the DFT code, 5 runs (136 to 137 atoms): 27 to 45 s each on one H100.", "r²SCAN relaxations of forms, paths and saddles in the DFT code, 7 runs (128 to 129 atoms): 172 to 731 s each on 16 vCPUs (AMD EPYC).", "r²SCAN single point, with a search for lower electronic states, in the DFT code, 2 runs (128 to 129 atoms): 40 to 42 s each on one H200.", "PBEsol single point, with a search for lower electronic states, in the DFT code, 2 runs (128 to 129 atoms): 18 to 19 s each on one H200.", "RPBE single point, with a search for lower electronic states, in the DFT code, 3 runs (128 to 129 atoms): 16 to 21 s each on one H200.", "r²SCAN relaxations of forms, paths and saddles in the DFT code, in which at least one calculation stopped for want of memory: 202 s on 8 vCPUs (AMD EPYC).", "r²SCAN single point, with a search for lower electronic states, in the DFT code (128 atoms): 372 s on 16 vCPUs (AMD EPYC).", "PBEsol single point, with a search for lower electronic states, in the DFT code (128 atoms): 125 s on 16 vCPUs (AMD EPYC).", "RPBE single point, with a search for lower electronic states, in the DFT code (128 atoms): 130 s on 16 vCPUs (AMD EPYC)."]}